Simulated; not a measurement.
{"series": "Defects between the sites in monoclinic HfO2, at the charge +4", "what_changes": "the guest", "about": "These values are gathered from the members' own records, and the series may have further members that aren't given here. A pair of members is compared in the methods that have both. The methods disagree on it if two put it in opposite orders, each by more than any stated margin, and it's otherwise too close to tell if one is within that margin. Signs are counted likewise. A percentage is null where the mean size is within the margin. Agreement between methods doesn't show that they're right.", "quantities": [{"quantity": "the relaxation volume with the Fermi level tied to the conduction band's edge, in Å³", "methods_and_checks": ["Plane-wave PAW DFT, from supercells' stresses, with each method on its own lattice. Against measurements, and as a share of their mean size, HSE06 missed the volumes of 12 dopants in Si, Ge, GaAs and diamond by 20% on average, the pressure shifts of 16 levels in Si, Ge, GaAs and InP by 19%, and the traceless dipoles of 6 defects in Si and diamond by 26%, with every clear sign right. Most of those levels' shifts are largely the band's own. No other host was checked, and so no oxide or nitride."], "members": [{"member": "an interstitial C", "note": "This volume probably depends on the supercell.", "HSE06": 3.6, "DD-r²SCAN": 3.7, "r²SCAN": 3.5}, {"member": "an interstitial Hf", "note": "The search had doubts of its own about this state, such as a rearranged host or a poor fit to a point charge.", "HSE06": 21.4, "DD-r²SCAN": 24.1, "r²SCAN": 23.2, "HSEsol": 24.3}, {"member": "an interstitial Ti", "HSE06": 13.7, "DD-r²SCAN": 16.0, "r²SCAN": 15.4}], "agreement": {"margin": 0.7, "all methods": {"on_each_member's_sign": {"agree": 3, "disagree": 0}, "on_each_pair's_order": {"agree": 3, "disagree": 0}}, "DD-r²SCAN against HSE06": {"on_each_member's_sign": {"agree": 3, "disagree": 0}, "on_each_pair's_order": {"agree": 3, "disagree": 0}, "mean_difference": 1.7, "mean_absolute_difference_as_percent_of_the_mean_size": 13.2, "mean_absolute_difference_in_changes_between_members_as_percent_of_their_mean_size": 14.6}, "r²SCAN against HSE06": {"on_each_member's_sign": {"agree": 3, "disagree": 0}, "on_each_pair's_order": {"agree": 3, "disagree": 0}, "mean_difference": 1.13, "mean_absolute_difference_as_percent_of_the_mean_size": 9.3, "mean_absolute_difference_in_changes_between_members_as_percent_of_their_mean_size": 10.7}}}]}